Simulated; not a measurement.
{"title": "Ordered monolayers of R–PO(OH)₂ (R = octadecyl) on bare Ir(111)", "method": "Plane-wave PAW DFT in VASP 6.6.1, at 0 K with no vibrations. rev-vdW-DF2 relaxed the structures, and r²SCAN+rVV10, optB88-vdW and BEEF-vdW are single points on those. The three vdW-DFs use VASP's recommended PAW datasets at 500 eV, and r²SCAN+rVV10 harder ones at 600 eV. The single points have real-space projectors, a dipole correction and on a metal a finer mesh of k-points than the relaxations. Smearing is Gaussian, of 0.15 eV on a metal and otherwise 0.03, and energies are extrapolated to none. At each density, rigid molecules with extended chains were packed from random starts, the learned potential PET-MAD-S with D3 relaxed and varied the best of those, and DFT relaxed the lowest few. The free molecule is the lowest of up to four conformers, with its chain extended. A second search on the potential began from the lowest arrangements of the heads and their protons that it had found with ethyl tails. Where a layer seemed to lie too high it had a further start, which was built from a like layer with another tail or on a like face, or came from a longer search on the potential.", "known_errors": "This kind of calculation missed our marks against measured monolayers, each of which was compared at its measured density, or else at the one with the lowest energy per molecule. For 33 layers the change of work function was off by 0.5 to 0.6 eV (69 to 87%, by the functional), mostly too negative, which is about as poor as guessing one value. Only 8 of those were measured from a clean face, and there rev-vdW-DF2 was off by 0.4 eV (56%). The tilts of 22 were off by 23° (109%), mostly too large. The thicknesses of 13 were off by 18%, and the densities of 18 by 19%, both mostly too small. The energies are unchecked. A second, harder search of 55 random layers found a packing over 0.1 eV lower for 3 of them, by up to 0.3 eV (16%). It moved their changes of work function, which depend strongly on the packing, by about 0.14 eV (12%) on average, and by up to 1.6 eV. Finer k-points moved 16 layers' energies by at most 0.02 eV (0.3% on average). The layer is a perfect crystal with at most three molecules in its cell, on a flat face. So small a cell can space the heads unevenly, which overstates a layer's crowding. A real layer has disordered chains, domains and pinholes, and may rebuild the face, as thiolates do on Cu, Ag and Au by binding adatoms. The search started from the stated form of the head, with acidic protons free to move, so another form may be lower. No barrier to forming the layer, or to its falling apart, was calculated. The energies leave out the entropy that a gas loses on binding, and any solvent, so they don't by themselves say which density forms. ", "face": {"name": "bare Ir(111)", "made": "The slab was cut from the bulk crystal, with 4 atomic layers. The lowest 2 are held at the bulk's places. It keeps the lattice constants of r²SCAN+rVV10, and was relaxed again in each layer's own cell."}, "molecule": {"formula": "C₁₈H₃₉O₃P", "smiles": "OP(=O)(O)CCCCCCCCCCCCCCCCCC", "R": "octadecyl"}, "equation": "R–PO(OH)₂ → RPO₃H* + ½ H₂", "notation": "* marks what is on the face, and a negative energy is downhill from the clean face and the gas. A tilt is from the face's normal, and the thickness runs from the clean face's highest atom to each molecule's highest, both other than H, and is averaged over the cell's molecules. The change of work function is that of the vacuum level over the face, against that under the slab.", "layers": [{"molecules_per_nm²": 5.24, "area_per_molecule_Å²": 19.1, "molecules_in_the_cell": 1, "k_points": "10×10", "energy_of_the_equation_per_molecule_eV": {"rev-vdW-DF2": -2.6, "r²SCAN+rVV10": -2.82, "optB88-vdW": -3.27, "BEEF-vdW": -1.94}, "energy_per_area_in_rev-vdW-DF2_eV_per_nm²": -13.6, "work_function_of_the_clean_slab_eV": {"rev-vdW-DF2": 5.79, "r²SCAN+rVV10": 5.64, "optB88-vdW": 5.77, "BEEF-vdW": 5.72}, "tilt_of_each_tail_degrees": [4], "thickness_Å": 26.0, "gauche_bonds_within_the_cell's_tails": 0, "each_molecule's_bonds_to_the_face_Å": ["O–Ir 2.15, O–Ir 2.17"], "packings_relaxed_with_the_potential": 217, "DFT's_other_packings_above_it_eV_per_molecule": [0.05, 0.14]}, {"molecules_per_nm²": 4.49, "area_per_molecule_Å²": 22.3, "molecules_in_the_cell": 2, "k_points": "5×9", "energy_of_the_equation_per_molecule_eV": {"rev-vdW-DF2": -2.67, "r²SCAN+rVV10": -2.95, "optB88-vdW": -3.38, "BEEF-vdW": -1.76}, "energy_per_area_in_rev-vdW-DF2_eV_per_nm²": -12.0, "work_function_of_the_clean_slab_eV": {"rev-vdW-DF2": 5.79, "r²SCAN+rVV10": 5.64, "optB88-vdW": 5.77, "BEEF-vdW": 5.72}, "tilt_of_each_tail_degrees": [39, 41], "thickness_Å": 21.1, "gauche_bonds_within_the_cell's_tails": 0, "each_molecule's_bonds_to_the_face_Å": ["O–Ir 2.17, O–Ir 2.18", "O–Ir 2.15, O–Ir 2.18"], "packings_relaxed_with_the_potential": 236, "DFT's_other_packings_above_it_eV_per_molecule": [0.04, 0.05, 0.05, 0.08]}, {"molecules_per_nm²": 3.93, "area_per_molecule_Å²": 25.5, "molecules_in_the_cell": 1, "k_points": "8×9", "energy_of_the_equation_per_molecule_eV": {"rev-vdW-DF2": -2.75, "r²SCAN+rVV10": -2.99, "optB88-vdW": -3.47, "BEEF-vdW": -1.98}, "energy_per_area_in_rev-vdW-DF2_eV_per_nm²": -10.8, "work_function_of_the_clean_slab_eV": {"rev-vdW-DF2": 5.78, "r²SCAN+rVV10": 5.64, "optB88-vdW": 5.77, "BEEF-vdW": 5.71}, "tilt_of_each_tail_degrees": [47], "thickness_Å": 18.9, "gauche_bonds_within_the_cell's_tails": 0, "each_molecule's_bonds_to_the_face_Å": ["O–Ir 2.15, O–Ir 2.18"], "packings_relaxed_with_the_potential": 236, "DFT's_other_packings_above_it_eV_per_molecule": [0.09, 0.1]}], "between_the_densities": {"molecules_per_nm²_with_the_lowest_energy_per_molecule": {"rev-vdW-DF2": 3.93, "r²SCAN+rVV10": 3.93, "optB88-vdW": 3.93, "BEEF-vdW": 3.93}, "one_density_is_within_0.05_eV_of_the_lowest_in_every_method": true, "energy_of_each_added_molecule_eV": {"from 3.93 to 4.49 per nm²": {"rev-vdW-DF2": -2.1, "r²SCAN+rVV10": -2.7, "optB88-vdW": -2.7, "BEEF-vdW": -0.2}, "from 4.49 to 5.24 per nm²": {"rev-vdW-DF2": -2.1, "r²SCAN+rVV10": -2.1, "optB88-vdW": -2.6, "BEEF-vdW": -3.0}}, "note": "An added molecule's energy is a small difference between two layers, which magnifies their errors several times."}, "structure_of_one_layer": {"molecules_per_nm²": 4.49, "cell_Å": [[-9.488, -2.348, 0.0], [0.0, -4.695, 0.0], [0.0, 0.0, 54.0]], "atoms_Å": ["Ir -2.71 -3.13 1.00 held", "Ir -1.36 -3.91 3.21 held", "Ir 0.01 -4.70 5.41", "Ir -8.17 -3.13 7.67", "Ir 0.00 -3.13 1.00 held", "Ir -8.13 -6.26 3.21 held", "Ir -6.78 -2.35 5.44", "Ir -5.42 -3.12 7.59", "Ir -1.36 -0.78 1.00 held", "Ir 0.00 -1.57 3.21 held", "Ir -8.12 -4.69 5.45", "Ir -6.79 -5.47 7.67", "Ir -6.78 -5.48 1.00 held", "Ir -5.42 -1.57 3.21 held", "Ir -4.06 -2.34 5.46", "Ir -2.69 -3.13 7.64", "Ir -8.13 -3.13 1.00 held", "Ir -6.78 -3.91 3.21 held", "Ir -5.42 -4.70 5.44", "Ir -4.08 -5.48 7.66", "Ir -5.42 -3.13 1.00 held", "Ir -4.07 -3.91 3.21 held", "Ir -2.72 -4.70 5.43", "Ir -1.33 -0.79 7.58", "Ir -4.07 -5.48 1.00 held", "Ir -2.71 -1.57 3.21 held", "Ir -1.36 -2.35 5.41", "Ir -0.02 -3.12 7.57", "O -8.32 -2.94 9.82", "P -7.18 -2.18 10.50", "O -6.81 -0.84 9.84", "O -5.89 -3.14 10.56", "C -7.60 -1.82 12.22", "C -6.45 -1.18 13.02", "C -6.77 -0.87 14.49", "C -5.62 -0.14 15.19", "C -5.86 0.20 16.67", "C -4.72 1.03 17.28", "C -4.91 1.41 18.75", "C -3.78 2.31 19.28", "C -3.92 2.71 20.75", "C -2.79 3.62 21.24", "C -2.91 4.03 22.71", "C -1.78 4.95 23.19", "C -1.90 5.36 24.66", "C -0.77 6.27 25.14", "C -0.90 6.67 26.61", "C 0.23 7.56 27.11", "C 0.08 7.96 28.58", "C 1.22 8.83 29.10", "H -6.13 -4.10 10.32", "H -8.48 -1.14 12.19", "H -7.93 -2.77 12.69", "H -5.57 -1.85 12.97", "H -6.15 -0.24 12.51", "H -7.68 -0.24 14.53", "H -7.02 -1.81 15.03", "H -4.70 -0.75 15.11", "H -5.41 0.80 14.64", "H -6.81 0.76 16.77", "H -6.00 -0.73 17.25", "H -3.77 0.49 17.16", "H -4.61 1.96 16.68", "H -4.98 0.50 19.37", "H -5.88 1.94 18.88", "H -3.72 3.22 18.66", "H -2.81 1.79 19.14", "H -3.96 1.80 21.38", "H -4.89 3.22 20.91", "H -1.82 3.12 21.08", "H -2.76 4.53 20.61", "H -3.88 4.53 22.88", "H -2.93 3.12 23.35", "H -1.75 5.86 22.55", "H -0.81 4.44 23.03", "H -1.93 4.45 25.29", "H -2.87 5.86 24.82", "H 0.21 5.76 24.98", "H -0.73 7.18 24.51", "H -1.87 7.18 26.76", "H -0.95 5.75 27.23", "H 0.29 8.48 26.49", "H 1.20 7.05 26.97", "H -0.88 8.50 28.71", "H -0.01 7.05 29.20", "H 2.18 8.29 29.06", "H 1.34 9.74 28.48", "H 1.06 9.15 30.14", "O -1.63 -5.58 10.39", "P -2.91 -4.62 10.43", "O -4.11 -5.32 9.80", "O -2.52 -3.26 9.81", "C -3.24 -4.28 12.17", "C -2.07 -3.55 12.83", "C -2.38 -3.09 14.25", "C -1.26 -2.22 14.80", "C -1.50 -1.74 16.22", "C -0.39 -0.82 16.71", "C -0.55 -0.36 18.15", "C 0.56 0.57 18.61", "C 0.43 0.99 20.07", "C 1.56 1.91 20.53", "C 1.43 2.32 21.99", "C 2.56 3.24 22.46", "C 2.43 3.64 23.92", "C 3.56 4.55 24.40", "C 3.42 4.95 25.87", "C 4.55 5.86 26.36", "C 4.39 6.28 27.82", "C 5.53 7.17 28.31", "H -1.90 -1.85 10.22", "H -4.15 -3.66 12.18", "H -3.46 -5.24 12.67", "H -1.18 -4.21 12.83", "H -1.80 -2.67 12.23", "H -3.33 -2.52 14.25", "H -2.55 -3.97 14.90", "H -0.31 -2.79 14.77", "H -1.11 -1.35 14.13", "H -2.47 -1.21 16.28", "H -1.59 -2.61 16.91", "H 0.58 -1.34 16.60", "H -0.32 0.07 16.04", "H -0.60 -1.25 18.82", "H -1.53 0.15 18.27", "H 0.59 1.46 17.96", "H 1.54 0.06 18.46", "H 0.41 0.09 20.71", "H -0.54 1.49 20.22", "H 2.53 1.41 20.36", "H 1.58 2.82 19.89", "H 0.46 2.82 22.15", "H 1.41 1.41 22.62", "H 2.59 4.14 21.82", "H 3.53 2.73 22.30", "H 2.41 2.73 24.56", "H 1.46 4.14 24.08", "H 4.53 4.05 24.25", "H 3.59 5.46 23.77", "H 2.45 5.46 26.02", "H 3.38 4.05 26.50", "H 4.60 6.77 25.72", "H 5.52 5.35 26.22", "H 3.43 6.80 27.95", "H 4.33 5.38 28.46", "H 6.50 6.64 28.25", "H 5.62 8.08 27.68", "H 5.39 7.49 29.35"]}, "run_times": ["rev-vdW-DF2 relaxation of a molecule in VASP, with the learned potential PET-MAD-S choosing the steps, 3 runs (61 atoms): 573 to 789 s each on 32 vCPUs (AMD EPYC).", "single points of a molecule in VASP, in rev-vdW-DF2, optB88-vdW, BEEF-vdW (61 atoms): 480 s on 32 vCPUs (AMD EPYC).", "single points of a molecule in VASP, in r²SCAN+rVV10 (61 atoms): 666 s on 32 vCPUs (Intel Xeon).", "rev-vdW-DF2 relaxation of a molecule in VASP, with the learned potential PET-MAD-S choosing the steps (2 atoms): 160 s on 8 vCPUs (AMD EPYC).", "single points of a molecule in VASP, in rev-vdW-DF2, optB88-vdW, BEEF-vdW (2 atoms): 206 s on 8 vCPUs (AMD EPYC).", "single points of a molecule in VASP, in r²SCAN+rVV10 (2 atoms): 183 s on 8 vCPUs (AMD EPYC).", "search over packings with the learned potential PET-MAD-S and D3, 12 runs (24 to 76 atoms): 130 to 1,009 s each on 16 vCPUs (AMD EPYC, Intel Xeon).", "rev-vdW-DF2 relaxation in VASP, with the learned potential PET-MAD-S choosing the steps, 10 runs (72 to 148 atoms): 2,371 to 18,793 s each on 32 vCPUs (AMD EPYC, Intel Xeon).", "rev-vdW-DF2 relaxation in VASP, with the learned potential PET-MAD-S choosing the steps, 7 runs (12 to 28 atoms): 516 to 2,496 s each on 16 vCPUs (AMD EPYC, Intel Xeon).", "single points in VASP, in rev-vdW-DF2, optB88-vdW, BEEF-vdW, 4 runs (72 to 148 atoms): 2,290 to 4,515 s each on 32 vCPUs (AMD EPYC, Intel Xeon).", "single points in VASP, in r²SCAN+rVV10, 6 runs (12 to 148 atoms): 1,869 to 7,974 s each on 32 vCPUs (AMD EPYC).", "single points in VASP, in rev-vdW-DF2, with spin, 3 runs (72 to 148 atoms): 865 to 1,707 s each on 32 vCPUs (AMD EPYC).", "single points in VASP, in rev-vdW-DF2, optB88-vdW, BEEF-vdW, 4 runs (12 to 28 atoms): 1,717 to 2,826 s each on 16 vCPUs (AMD EPYC).", "search over packings with the learned potential PET-MAD-S and D3, 6 runs (52 to 148 atoms): 303 to 1,547 s each on 32 vCPUs (AMD EPYC).", "rev-vdW-DF2 relaxation in VASP, with no result as it passed its time limit: 39,604 s on 32 vCPUs (AMD EPYC).", "rev-vdW-DF2 relaxation in VASP, with the learned potential PET-MAD-S choosing the steps (148 atoms): 12,176 s on 60 vCPUs (Intel Xeon)."]}